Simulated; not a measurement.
{"formula": "Rb2EuP4O12", "space_group": "I-4", "property": "orbital make-up of the electronic states", "method": {"name": "r²SCAN, with Löwdin's projections of the states", "program": "our DFT code", "known_error": "In our tests on 61 crystals, our DFT code and VASP agreed within 0.05 eV on a centre and 1 point on a share nine times in ten, but another choice of orbitals often changes a share by 10 to 60% of itself, and typically moves a centre by 0.1 eV, or by 0.3 for an early metal's d and 0.7 for a metal's p."}, "notes": ["Our DFT code projects the states on free atoms' orbitals, made orthogonal by Löwdin's method, and our own script averages over energy, so counts and shares are approximate.", "A shell's centre is the mean energy of the middle 80% of its filled states, over all its element's atoms, and its marks are the means around their 10% and 90% points. Its count includes its share of the bonds, so a formally empty shell has one too.", "Energies are from the valence-band top, and states are counted down to −12 eV, or −17 for Rb 4p. A shell may have gaps between its marks, so its centre is a mean and needn't be a level. Weight in a distant band can pull a mark far out, and the centre too.", "The shares of the highest filled and the lowest empty state are means over any states that are degenerate with them. Those within 0.3 eV can differ, since a flatter band nearby can outweigh that state.", "The d shell of Eu is wide enough to take in part of the neighbours' states, so its weight in the filled states can be too high.", "These states are calculated without spin–orbit coupling, which would split Eu 4f and Rb 4p.", "The remaining notes are on the crystal's structure and ground state.", "r²SCAN can make the volume of a compound of divalent Eu 5% too small.", "r²SCAN puts europium's filled 4f states too high, so the real gap may be much wider than r²SCAN's.", "r²SCAN can choose the wrong magnetic order, or give one to a crystal that really has none."], "caution": "Some of these results are doubtful; see the notes after them.", "structure": {"cell": {"a": 7.593, "c": 10.288}, "sites": [["Rb", "4e", 0, 0, 0.1729], ["Eu", "2c", 0, 0.5, 0.25], ["P", "8g", 0.158, 0.2135, 0.5306], ["O", "8g", 0.0488, 0.8096, 0.5662], ["O", "8g", 0.1237, 0.6861, 0.0462], ["O", "8g", 0.1853, 0.7474, 0.3442]], "relaxed_in": "r²SCAN", "starting_structure": "a guess, made by putting other elements into another crystal's structure, and relaxing or resizing it with learned potentials"}, "values": {"filled_shells": {"Rb 4p": {"electrons_per_atom": 6.0, "centre_eV": -13.37, "lower_mark_eV": -13.7, "upper_mark_eV": -12.9}, "Eu 5d": {"electrons_per_atom": 0.7, "centre_eV": -8.13, "lower_mark_eV": -10.4, "upper_mark_eV": -5.9}, "Eu 4f": {"electrons_per_atom": 7.0, "centre_eV": -0.06, "lower_mark_eV": -0.1, "upper_mark_eV": 0.0}, "P 3p": {"electrons_per_atom": 0.8, "centre_eV": -9.2, "lower_mark_eV": -10.8, "upper_mark_eV": -6.7}, "O 2p": {"electrons_per_atom": 4.6, "centre_eV": -7.56, "lower_mark_eV": -10.3, "upper_mark_eV": -5.9}}, "shares_within_0.3_eV_of_the_valence_band_top_percent": {"Eu 4f": 99}, "shares_within_0.3_eV_of_the_conduction_band_bottom_percent": {"O 2p": 3, "the rest": 96}, "shares_of_the_highest_filled_state_percent": {"Eu 4f": 98, "O 2p": 1, "Eu 5d": 1, "the rest": 1}, "shares_of_the_lowest_empty_state_percent": {"O 2p": 2, "the rest": 97}, "other_spins_edge_below_the_valence_band_top_eV": 5.71, "other_spins_edge_above_the_conduction_band_bottom_eV": 0.06, "top_and_bottom_have_opposite_spins": false}, "ground_state": {"method": "r²SCAN", "program": "our DFT code", "energy_above_hull_meV_per_atom": 5, "magnetic_order": "ferromagnetic", "kind_of_order_is_decided_in_this_method": false}, "notes_on_the_results": {"notes": ["What a shell has below the lowest energy that is counted, as in the 2s bands of N, O and F, is left out, so its count can be short. That limit may run through a band here, so the marks and centres of P 3p and O 2p may depend on it.", "The highest energy at which Rb 4p holds most of the states is −13.19 eV, and the next band begins 0.05 eV above that.", "The rest of the states lies in shells that aren't named, such as most elements' outer s, or in no orbital, as between the atoms. At the conduction-band bottom it is so large that the named shells are a poor description. Most metals' empty p shells aren't projected on, so their neighbours' counts and shares take in part of that weight.", "The remaining notes are on the crystal's structure and ground state.", "The magnetic order is undecided, since the lowest states are too close to rank with confidence. The spins lie 7.4 Å or more apart and hardly couple, so they would be paramagnetic at all but the lowest temperatures."]}, "run_times": {"this_property": ["Our DFT code, r²SCAN single point with density of states (19 atoms, 6×6×6 k-mesh, 11×11×11 k-mesh for the density of states, spin-polarised): 3.6 min on 16 vCPUs (Intel Xeon)."]}}